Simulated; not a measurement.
{"reaction": "MoOCl3 + N2H4 → Mo(NH2NH)(OH)Cl3", "what": "Addition in the gas: the H–NH2NH bond of N2H4 adds across Mo=O, with NH2NH going to Mo.", "about": "One reaction of two uncharged molecules in the gas. The first is a precursor for atomic layer or chemical vapour deposition, a fragment of one or the product of its earlier exchanges, and the other a co-reactant, etchant, by-product or radical that it may meet. Such reactions run where doses overlap, and are only analogues of those on a surface. The reaction was listed by rule, so the same pair may react faster in another way, and its molecules may never have been made. Each is taken as a monomer, though some, such as BH3 and many of Al's, dimerise. Formulas show which atoms are joined, and no multiple bonds.", "method": {"program": "PySCF 2.15.1, in Gaussian basis sets with density fitting. Elements beyond Kr have scalar-relativistic core potentials, and lighter ones no relativity.", "search": "The learned potential OrbMol-v2 searched each molecule's shapes, conformers and spins. It sought the path from random guesses with the bonds half made, and by drawing the free molecules together, and followed each saddle down on both sides. Isomers of one complex are taken to interconvert freely.", "structures": "The lowest few forms of each molecule and the lowest path's saddles were relaxed in ωB97X-D3(BJ), in def2-TZVP with def2-SVP on C and H. So were that path's intermediates, and the reactants' complex and the deepest one where the potential binds them by over 34 kJ/mol, in one whole spin. That functional also gave the harmonic vibrations (by finite differences), the dipoles, the Mayer bond orders and the Hirshfeld charges, whose free atoms are spherical, spin-restricted Hartree–Fock ones.", "energies": "Single points on those structures in def2-TZVPD, with no counterpoise correction. ωB97M-V is the main method, and each molecule has the spin that is lowest in it. Open shells are unrestricted, and so is a singlet saddle, pair's complex or molecule with a partly filled d shell, where ωB97X-D3(BJ) finds that lower. Those states were tested for stability only in that functional, from which the others start. The d⁰ molecules of Cr, Ru and Os were tested too, unless a doubt says otherwise, but are taken as open shells only where all four functionals prefer that by 8 kJ/mol or more, since exact exchange favours it. Other singlet molecules are restricted and untested. r²SCAN has no exact exchange, and usually puts barriers too low. Spin–orbit coupling is left out, but for the levels of free O, OH and halogen atoms, which are from separate first-order PBE0 runs in our DFT code.", "CCSD(T)": "On restricted Hartree–Fock orbitals with a frozen core, in def2-TZVPP, plus MP2's change on going to def2-QZVPP. It isn't extrapolated to a complete basis. Transition metals' outer s and p shells, and the d shells of Ga to Br and In to I, are correlated in these valence bases with no counterpoise correction, which overbinds their saddles and complexes (by up to 26 kJ/mol, or 39%, in a few tests in MP2).", "thermal_terms": "Ideal gases at 1 bar, of rigid rotors with unscaled harmonic vibrations, each in one conformer. The entropy of modes under about 100 cm⁻¹ is damped by Grimme's formula. All the methods share these terms.", "rates": "Transition-state theory from the free reactants over each saddle, with Eckart's tunnelling. That is in series with their meeting, as hard spheres 5 Å across, and with the products' parting, by detailed balance with such a meeting (or for a single product, with its falling apart at kT/h). They're forward rates, in the limit of high pressure, with any complex in a steady state. An error of 10 kJ/mol changes one eightfold at 300 °C. The shared entropies' error can be tenfold too, and isn't in the spread."}, "known_errors": ["Against measurements on small molecules, ωB97M-V missed three of our five marks. Its reaction enthalpies are off by 7 kJ/mol on average (8%) in 27 cases with no transition metal, which passed, and by 20 (24%) in 14 with one, which missed. Its 16 rates of abstraction are off threefold on average, which passed. Its 12 other rates are off twentyfold, and their changes between like cases by 106%, which missed. The worst are its only two of transition metals: Ti(NMe2)4 with NH3 is ten million times too slow, for no known reason, and Fe(CO)4 with H2, which changes spin, 20,000 times too fast. Its 20 activation energies are off by 7 kJ/mol (42%), which missed. In that order CCSD(T), which lacks that Ti case, is off by 6%, 16%, elevenfold, eightfold and 21%. Four more cases have no calculated rate. Nearly all the rates are of silanes and germanes, and none is of Mo, W, Ru, Rh or Ir, nor of an exchange between centres, a silylation, an addition to an oxo or a transfer of O.", "In 47 random cases with a rate, most of them small, a separate search from other random starts gave one over ten times higher in 1 (2%), by 300,000 times, and over ten times lower in 2.", "DFT refines only the potential's lowest saddle for a stage, unless that fails. "], "molecules": {"MoOCl3": {"spin": "doublet", "charges_e": ["Mo +0.76"], "dipole_D": 0.93, "symmetry_number": 1}, "N2H4": {"spin": "singlet", "reacting_bonds": ["H–N 1.02 Å, order 0.99"], "dipole_D": 2.04, "symmetry_number": 2}, "Mo(NH2NH)(OH)Cl3": {"spin": "doublet", "reacting_bonds": ["Mo–N 2.02 Å, order 0.95; summed over that group's 2 donor atoms, 1.56", "H–O 0.97 Å, order 0.92"], "charges_e": ["Mo +0.69"], "dipole_D": 6.84, "symmetry_number": 1}}, "the_parted_bond_in_the_product": "H–N 3.98 Å, order 0.00", "reaction_enthalpy_at_298_K_kJ_mol": {"ωB97M-V": -47.3, "PW6B95-D3(BJ)": -49.9, "PBE0-D3(BJ)": -54.9, "r²SCAN-D4": -56.4, "CCSD(T)": -41.6, "range": "14.8 kJ/mol, 30% of their mean size", "signs": "agree"}, "of_which_zero_point_kJ_mol": 8.3, "reaction_entropy_at_298_K_J_mol_K": -190.1, "ωB97M-V_reaction_free_energy_at_1_bar_kJ_mol": {"100 °C": 23.5, "200 °C": 42.1, "300 °C": 60.2, "400 °C": 78.1}, "paths": [{"whole_spin": "doublet", "tries": 216, "path": "The lowest found. A lower one may exist.", "stages": [{"saddle_between": "the reactants' complex and the product, by descents in DFT", "imaginary_mode_cm-1": "1744i", "enthalpy_over_the_free_reactants_at_298_K_kJ_mol": {"ωB97M-V": 45.6, "PW6B95-D3(BJ)": 38.0, "PBE0-D3(BJ)": 27.9, "r²SCAN-D4": 20.2, "CCSD(T)": 43.5, "range": "25.4 kJ/mol, 72% of their mean size", "signs": "agree"}, "of_which_zero_point_kJ_mol": -2.9, "entropy_at_298_K_J_mol_K": -193.5, "parting": ["H–N 1.25 Å, order 0.46"], "forming": ["Mo–N 2.16 Å, order 0.66; summed over that group's 2 donor atoms, 1.18", "H–O 1.26 Å, order 0.45"], "charge_on_the_first_reactants_atoms_e": -0.35, "spin_on_them": 0.98, "structure_Å": "Mo 0.00 0.00 0.00; Cl -1.85 -0.06 1.33; Cl 1.12 -1.39 1.41; Cl 0.05 -1.63 -1.66; O 0.98 1.44 0.34; N 0.06 1.27 -1.75; H 0.27 0.91 -2.67; H 0.71 1.81 -0.84; N -1.28 1.09 -1.37; H -1.83 0.55 -2.02; H -1.75 1.94 -1.07"}], "lowest_complexes_found": [{"what": "the reactants' complex", "enthalpy_over_the_free_reactants_at_298_K_kJ_mol": {"ωB97M-V": -139.8, "PW6B95-D3(BJ)": -131.1, "PBE0-D3(BJ)": -137.6, "r²SCAN-D4": -136.3, "range": "8.7 kJ/mol, 6% of their mean size", "signs": "agree"}, "entropy_at_298_K_J_mol_K": -182.9, "parting": ["H–N 1.02 Å, order 0.94"], "forming": ["Mo–N 2.21 Å, order 0.52; summed over that group's 2 donor atoms, 0.56", "H–O 3.12 Å, order 0.00"], "charge_on_the_first_reactants_atoms_e": -0.27, "spin_on_them": 0.99}]}], "rates": {"°C": [100, 200, 300, 400], "log10_rate_constant_cm3_per_molecule_and_s": {"ωB97M-V": [-21.9, -20.7, -19.8, -19.2], "PW6B95-D3(BJ)": [-20.8, -19.9, -19.2, -18.6], "PBE0-D3(BJ)": [-19.5, -18.8, -18.2, -17.8], "r²SCAN-D4": [-18.5, -18.0, -17.6, -17.2], "CCSD(T)": [-21.6, -20.5, -19.7, -19.0], "range": [3.4, 2.7, 2.2, 2.0]}, "ωB97M-V_log10_chance_per_collision": [-12.5, -11.4, -10.6, -9.9], "ωB97M-V_limited_at_300_°C_by": "a saddle", "ωB97M-V_tunnelling_factor_at_the_highest_saddle": [11.0, 3.8, 2.4, 1.9]}, "doubts": ["A single product has to lose its energy in collisions, so at a reactor's low pressure the rate can be far lower, or the product may fall apart in another way.", "Some of these results are doubtful; see the notes after them."], "notes_on_the_results": {"doubts": ["At 100 °C and 1 bar a complex's free energy in ωB97M-V is 72 kJ/mol under both the free reactants' and the products'. So once collisions have cooled it the pair can be held there, and the products may come far more slowly than this rate, which counts only free reactants."]}, "run_times": ["search over shapes, conformers and spins, with the learned potential OrbMol-v2, 3 runs (5 to 11 atoms): 16 to 47 s each on 4 vCPUs (AMD EPYC, Intel Xeon).", "ωB97X-D3(BJ) relaxations and vibrations, and single points in four functionals, in PySCF (5 atoms): 859 s on 16 vCPUs (AMD EPYC).", "ωB97X-D3(BJ) relaxations and vibrations, and single points in four functionals, in PySCF (6 atoms): 35 s on 4 vCPUs (AMD EPYC).", "ωB97X-D3(BJ) relaxations and vibrations, and single points in four functionals, in PySCF (11 atoms): 3,541 s on 8 vCPUs (AMD EPYC).", "search for a reaction's path, with the learned potential OrbMol-v2, 2 runs (11 atoms): 244 to 327 s each on 16 vCPUs (AMD EPYC).", "ωB97X-D3(BJ) saddle search and vibrations, and single points in four functionals, in PySCF (11 atoms): 3,743 s on 8 vCPUs (AMD EPYC).", "ωB97X-D3(BJ) relaxation of a complex, its vibrations, and single points in four functionals, in PySCF (11 atoms): 1,202 s on 8 vCPUs (AMD EPYC).", "CCSD(T) in a triple-zeta basis, and MP2 in that and a quadruple-zeta one, in PySCF, 2 runs (11 atoms): 6,020 to 12,492 s each on 32 vCPUs (AMD EPYC).", "CCSD(T) in a triple-zeta basis, and MP2 in that and a quadruple-zeta one, in PySCF (5 atoms): 1,049 s on 16 vCPUs (AMD EPYC).", "CCSD(T) in a triple-zeta basis, and MP2 in that and a quadruple-zeta one, in PySCF (6 atoms): 22 s on 4 vCPUs (AMD EPYC)."]}